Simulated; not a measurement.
{"formula": "Rb3ScAs2", "space_group": "Ibam", "property": "orbital make-up of the electronic states", "method": {"name": "r²SCAN+rVV10, with Löwdin's projections of the states", "program": "our DFT code", "known_error": "In our tests on 61 crystals, our DFT code and VASP agreed within 0.05 eV on a centre and 1 point on a share nine times in ten, but another choice of orbitals often changes a share by 10 to 60% of itself, and typically moves a centre by 0.1 eV, or by 0.3 for an early metal's d and 0.7 for a metal's p."}, "notes": ["Our DFT code projects the states on free atoms' orbitals, made orthogonal by Löwdin's method, and our own script averages over energy, so counts and shares are approximate.", "A shell's centre is the mean energy of the middle 80% of its filled states, over all its element's atoms, and its marks are the means around their 10% and 90% points. Its count includes its share of the bonds, so a formally empty shell has one too.", "Energies are from the valence-band top, and states are counted down to −17 eV. A shell may have gaps between its marks, so its centre is a mean and needn't be a level. Weight in a distant band can pull a mark far out, and the centre too.", "The shares of the highest filled and the lowest empty state are means over any states that are degenerate with them. Those within 0.3 eV can differ, since a flatter band nearby can outweigh that state.", "The d shell of Sc is wide enough to take in part of the neighbours' states, so its weight in the filled states can be too high.", "These states are calculated without spin–orbit coupling, which would split Rb 4p."], "caution": "Some of these results are doubtful; see the notes after them.", "values": {"filled_shells": {"Rb 4p": {"electrons_per_atom": 6.0, "centre_eV": -12.21, "lower_mark_eV": -12.5, "upper_mark_eV": -12.0}, "Sc 3d": {"electrons_per_atom": 1.7, "centre_eV": null, "lower_mark_eV": null, "upper_mark_eV": -0.7}, "As 4s": {"electrons_per_atom": 1.7, "centre_eV": -9.22, "lower_mark_eV": -9.6, "upper_mark_eV": -9.1}, "As 4p": {"electrons_per_atom": 4.5, "centre_eV": -1.15, "lower_mark_eV": -2.1, "upper_mark_eV": -0.6}}, "shares_within_0.3_eV_of_the_valence_band_top_percent": {"As 4p": 91, "Sc 3d": 3, "the rest": 6}, "shares_within_0.3_eV_of_the_conduction_band_bottom_percent": {"As 4s": 14, "Sc 3d": 14, "As 4p": 3, "the rest": 68}, "shares_of_the_highest_filled_state_percent": {"As 4p": 94, "Sc 3d": 1, "the rest": 5}, "shares_of_the_lowest_empty_state_percent": {"As 4s": 18, "Sc 3d": 7, "As 4p": 2, "the rest": 73}}, "structure": {"cell": {"a": 8.175, "b": 15.243, "c": 6.983}, "sites": [["Rb", "4a", 0, 0, 0.25], ["Rb", "8j", 0.2161, 0.3145, 0], ["Sc", "4b", 0.5, 0, 0.25], ["As", "8j", 0.1802, 0.5924, 0]], "relaxed_in": "r²SCAN+rVV10", "starting_structure": "a guess, made by putting other elements into another crystal's structure, and relaxing or resizing it with learned potentials"}, "ground_state": {"method": "r²SCAN+rVV10", "program": "our DFT code", "energy_above_hull_meV_per_atom": 0, "magnetic_order": "none"}, "notes_on_the_results": {"notes": ["Part of Sc 3d lies far down, among the s bands, which pull its lower mark down to −5.8 eV, and can pull its centre too, which comes out at −1.22 eV, so neither is given as a value.", "The highest energy at which Rb 4p holds most of the states is −11.69 eV, and the next band begins 1.95 eV above that.", "The rest of the states lies in shells that aren't named, such as most elements' outer s, or in no orbital, as between the atoms. At the conduction-band bottom it is so large that the named shells are a poor description. Most metals' empty p shells aren't projected on, so their neighbours' counts and shares take in part of that weight.", "The remaining notes are on the crystal's structure and ground state.", "At its size, the gap in r²SCAN+rVV10 is typically 20 to 40% too narrow, by our tests, and can be under half the real one."]}, "run_times": {"this_property": ["Our DFT code, r²SCAN+rVV10 single point with density of states (12 atoms, 5×5×5 k-mesh, 9×9×9 k-mesh for the density of states): 30 s on 16 vCPUs (AMD EPYC)."]}}